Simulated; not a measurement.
{"property": "local vibrational modes of a defect", "host": "silicon", "formula": "Si", "defect": "an interstitial Fe paired with an interstitial H", "symbol": "Fe_i–H_i", "charge": "+1", "space_group_of_the_host": "Fd-3m", "series": ["Local modes of an interstitial H paired with another defect, in silicon", "Local modes of Fe_i–H_i in silicon, by charge", "Local modes of Fe_i–H_i(+1) across hosts"], "method": "Every value is calculated by DFT, and not measured, in the plane-wave PAW program VASP 6.6.1, and is in the meta-GGA r²SCAN unless it's under another method's name. The cell has 216 sites, on the lattice of r²SCAN in our DFT code, with one mean-value k-point, a cutoff of 500 eV and the PAW files Fe_pv, H_GW and Si. Its charge has a uniform background, and its forces no correction for that. Each run began with a rough one in PBEsol, from neutral atoms, whose mismatch in charge can set off a BRMIX warning there. The form and spin that it starts from were the lowest at this charge in HSE06, in a search of many sites, shapes and spins in our DFT code, in which this charge is stable for some Fermi levels. That leaves out states whose carrier spreads into the host's bands. Such a search misses a lower form in about 4% of cases. r²SCAN relaxed that start, and moved the light atom (H#1) by ±0.02 Å along three axes. The other force constants began as the perfect supercell's in r²SCAN, with guessed springs for new bonds. Those that a local mode needs were then calculated, by further moves along it, until at least 95% of it lay along calculated moves. That analysis is by our own code. To compare methods, r²SCAN, the screened hybrid HSE06 and the GGAs PBEsol and RPBE were each set to relax the defect in a cell of 64 sites with one k-point, and to move it there along the highest of those modes, up to three (only the highest of a degenerate set), allowing for a small change in their shape. All keep that one lattice. Each method's own would change its values. A stretch's anharmonic levels solve Schrödinger's equation on r²SCAN's curve along that mode alone. That leaves out its coupling to bends, rotation and the neighbours' own motion, which matters most for H between two atoms or in a strong hydrogen bond. There is no dispersion term, spin–orbit coupling, temperature or zero-point expansion of the lattice.", "lab_check": "For modes of H, r²SCAN passed a check against 43 measured lines, mostly stretches, in Si, Ge, III–V and II–VI compounds and oxides. Taking the anharmonic fundamental where one is given, it was 3.3% off on average and 12% at worst, and its changes between defects in one host were 15% off, with the right sign in all 61 that were over 3%. Ten of those stretches have only a harmonic value, which was 5% too high on average. With the same anharmonic shifts, HSE06 was about 4% off (mostly too high), PBEsol 6% (mostly too low) and RPBE 3%. Over both H and heavier atoms, 45 isotope shifts were 4.6% off. Most of the measured lines were read in abstracts, reviews and tables, and no mode in a gap of the host's bands was among them.", "known_error": "In four defects in silicon, a 2×2×2 k-mesh changed the local modes in this cell by at most 1.3%. But it changed the two of H beside Pt by 6% and 25%, and H beside Ag didn't converge on it, so a defect with a deep level and a soft bond can be much further off. Harder PAW files at 950 eV changed 115 defects' modes by 0.5% on average and 7% at most. Moving every atom changed three defects' by at most 0.2%. A mode near a band's edge can count as local in one cell and not in another, and one can be missed if it's weakly localised, above all in a gap, or if it lies mostly on a displaced neighbour. Under 1,000 cm⁻¹ HSE06's values, which come from its forces, are now and then rough. ", "definitions": "A local mode here lies outside the perfect crystal's phonon bands (over 1% above their top, or in a gap and 2.5% clear of them), and has at least 30% of its kinetic energy on the light atoms and their neighbours. The defect's other atoms may have modes of their own, which are given apart, and only where they were calculated and lie over 2% above the bands. The point group is that of the atoms within about 3 Å of the defect, to 0.05 Å. Modes that it makes degenerate are given as one, at their mean, since the cell's shape and its k-points can split them, and can lower the point group too. Wavenumbers are harmonic unless they're called anharmonic, and are for each element's commonest isotope. Whether a mode shows in infrared absorption or Raman scattering isn't calculated. A light atom's force constants and own wavenumbers are with every other atom held, along its three principal axes, and aren't lines of a spectrum. Its quartiles are those of the wavenumbers among which its kinetic energy along that axis is shared once all atoms move. Inside the host's bands these are rough, since they rest mostly on the perfect crystal's force constants, and are no sharp lines. A small v is a vacancy.", "notes": ["In the run with a net spin of 0 μB the energy stopped changing before the density was self-consistent, so that energy is rough."], "structure_in_r²SCAN": {"shape": "One H lies between the sites, with 2 Si at 1.64 to 1.68 Å. One Fe lies between the sites, with 9 Si at 2.30 to 2.82 Å. Those two atoms are 3.07 Å apart.", "point_group": "Cs", "atoms_Å": {"H#1": "0.000 0.000 0.000", "Si#2": "-0.194 -1.149 1.151", "Si#3": "-1.601 0.362 -0.361", "Fe#4": "-2.658 -1.085 1.088"}, "largest_force_left_eV/Å": 0.008}, "electrons_in_r²SCAN": {"net_spin_μB": 2, "moments_in_the_atoms'_spheres_μB": {"Fe#4": 2.05}, "least_gap_within_one_spin_at_the_k_point_eV": 0.92, "energies_of_other_net_spins_above_it_unrelaxed_with_64_sites_and_one_k_point_eV": {"0 μB, with every electron paired (opposed spins weren't tried, and may lie lower)": 1.16, "4 μB": 0.87}}, "top_of_the_host's_phonon_bands_in_r²SCAN": "519 cm⁻¹, from the force constants of a perfect cell of 216 sites.", "local_modes": [{"r²SCAN_wavenumber_cm⁻¹": 1400, "degeneracy": 1, "lies": "170% above the host's phonon bands", "motion": "It mainly stretches Si#2–H#1.", "shares_of_its_kinetic_energy": {"H#1": 0.98, "Si#2": 0.02}, "moves_for_a_longest_of_1": {"H#1": "0.34 0.66 -0.67"}, "changes_of_bonds_with_those_moves": {"H#1–Si#2": 1.0}, "direction_of_H#1's_move": "15° from a ⟨111⟩ direction", "isotopes_in_r²SCAN": [{"change": "D in place of H at H#1", "wavenumber_cm⁻¹": 1003, "shift_cm⁻¹": -397.4, "ratio_of_H's_to_D's": 1.396}, {"change": "³⁰Si in place of ²⁸Si at Si#2", "wavenumber_cm⁻¹": 1399, "shift_cm⁻¹": -1.0}], "anharmonic_in_r²SCAN": {"fundamental_cm⁻¹": 1323, "change_from_the_harmonic_%": -5.5, "first_overtone_cm⁻¹": 2569, "fundamental_with_D_cm⁻¹": 963, "ratio_of_H's_to_D's": 1.374, "change_in_Si#2–H#1_in_Å_and_energy_in_eV": ["-0.389 1.136", "-0.195 0.197", "0.000 0.000", "0.195 0.104", "0.389 0.314", "0.584 0.546", "0.779 0.774"], "notes": ["Of the terms that are left out, the neighbours' giving way to its mean pull would by itself lower it by roughly 3%."]}, "by_method_with_64_sites_and_one_k_point_cm⁻¹": {"r²SCAN": 1356, "HSE06": 1386, "PBEsol": 1229, "RPBE": 1266}, "methods'_range_as_%_of_their_mean": 12.0}, {"r²SCAN_wavenumber_cm⁻¹": 1253, "degeneracy": 1, "lies": "141% above the host's phonon bands", "motion": "It mainly stretches Si#3–H#1.", "shares_of_its_kinetic_energy": {"H#1": 0.98}, "moves_for_a_longest_of_1": {"H#1": "0.94 -0.25 0.25"}, "changes_of_bonds_with_those_moves": {"H#1–Si#2": -0.23, "H#1–Si#3": 1.02}, "direction_of_H#1's_move": "20° from a ⟨100⟩ direction", "isotopes_in_r²SCAN": [{"change": "D in place of H at H#1", "wavenumber_cm⁻¹": 896, "shift_cm⁻¹": -356.3, "ratio_of_H's_to_D's": 1.397}], "by_method_with_64_sites_and_one_k_point_cm⁻¹": {"r²SCAN": 1300, "HSE06": 1175, "PBEsol": 1291, "RPBE": 1297}, "methods'_range_as_%_of_their_mean": 9.8}], "light_atoms_in_r²SCAN": [{"atom": "H#1", "neighbours_Å": {"Si#2": 1.638, "Si#3": 1.681}, "angle_between_them_°": 101, "principal_axes": [{"axis": "-0.31 -0.67 0.67", "force_constant_eV/Å²": 7.1, "own_wavenumber_cm⁻¹": 1384, "quartiles_cm⁻¹": [1400, 1400, 1400]}, {"axis": "-0.95 0.22 -0.22", "force_constant_eV/Å²": 5.69, "own_wavenumber_cm⁻¹": 1240, "quartiles_cm⁻¹": [1250, 1250, 1250]}, {"axis": "0.00 0.71 0.71", "force_constant_eV/Å²": 0.7, "own_wavenumber_cm⁻¹": 434, "quartiles_cm⁻¹": [410, 440, 480]}], "harmonic_zero_point_energy_saved_by_D_meV": 55}], "bonds_by_method_with_64_sites_and_one_k_point_Å": {"mean from H#1 to Si#2 and Si#3": {"r²SCAN": 1.66, "HSE06": 1.676, "PBEsol": 1.686, "RPBE": 1.675}}, "host_crystal": {"primitive_cell_Å": ["0.0000 2.7221 -2.7221", "-2.7221 -2.7221 0.0000", "0.0000 2.7221 2.7221"], "supercell_matrices": {"216 sites": [[-3, -6, -3], [-3, 0, 3], [-3, 0, -3]], "64 sites": [[-2, -4, -2], [-2, 0, 2], [-2, 0, -2]]}}, "run_times": ["r²SCAN relaxation, force constants and local modes, in VASP, in the main cell (218 atoms): 10,828 s on 32 vCPUs (AMD EPYC).", "r²SCAN relaxation and displacements, in VASP, in the small cell (66 atoms): 544 s on 16 vCPUs (AMD EPYC).", "HSE06 relaxation and displacements, in VASP, in the small cell, begun again by direct minimisation as density mixing had failed (66 atoms): 7,694 s on 32 vCPUs (Intel Xeon).", "PBEsol relaxation and displacements, in VASP, in the small cell (66 atoms): 316 s on 16 vCPUs (AMD EPYC).", "RPBE relaxation and displacements, in VASP, in the small cell (66 atoms): 246 s on 16 vCPUs (AMD EPYC).", "r²SCAN single point at another spin, in VASP, in the small cell, 2 runs (66 atoms): 109 to 299 s each on 16 vCPUs (AMD EPYC)."]}